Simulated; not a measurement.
{"property": "wetting of a surface by a metal: the energies of its first pseudomorphic layers", "metal": "W", "substrate": "Ag(110)", "series": ["Whole layers on Ag(110), by the metal", "Whole layers of W, by the substrate"], "slab": "The slab was cut from the bulk crystal, and its lowest 3 atoms are held. Its cell has 11 atoms.", "method": "Plane-wave PAW DFT, with a dipole correction, a 17×12 k-mesh shifted off Γ and 0.15 eV of Gaussian smearing, from which the energies are extrapolated to none. r²SCAN+rVV10 (cutoff 450 eV) chose the structures. PBEsol (420 eV), rev-vdW-DF2 (420 eV) and RPBE (420 eV) relaxed those again wherever they give a value, with no wider search. Each of these has its own lattice constant. In the DFT code each final energy had a search for lower electronic states with collinear spins, which doesn't try every magnetic order. There is no spin–orbit, zero-point or thermal term, and no vibrations were calculated. The free atom is in each method's lowest state, which needn't be the real atom's.", "search": "Each layer has one atom in the face's smallest cell. It was relaxed from each deep hollow of the best stack so far. The stacks of two and three were also built whole on the clean slab, with each layer in either of its two deepest places, and relaxed. Each method then relaxed the best again from a shifted start with no symmetry, while the other places may be saddles. The buried layer began as the first, with its atom and the substrate's top one swapped. The face's smallest cell allows nothing with a longer period, such as a slightly denser or looser layer, a dislocation, a ripple, or an alloy or antiferromagnetic order within a layer, any of which could lie lower. The clean face is unreconstructed too, which favours wetting where the real one reconstructs.", "definitions": "A layer's energy is the best stack's with it less the best without it, for each atom, over the unstrained bulk metal. If the first is negative, a whole layer is lower than large islands on this bare surface, so the metal wets it in equilibrium. If it's positive, this pseudomorphic layer alone doesn't wet.", "known_errors": "This method missed our own mark against measurements. In r²SCAN+rVV10 the first layer's sign gave the observed growth in 29 of 35 pairs, and wrongly said 'wets' in 1 and 'does not wet' in 5, while guessing that metals alone are wetted gets 29. Most of the latter misses are cobalt's. Real growth needn't be in equilibrium, and no nitride or carbide was among those pairs. On twelve of their own faces, metals' layers, which should be zero, were within 0.04 eV of it (about 1% of their cohesive energies). The smallest cell can hold a layer that isn't stable. ", "layers'_energies_over_the_bulk_metal_eV": {"layer 1": {"r²SCAN+rVV10": 3.89, "PBEsol": 3.63, "rev-vdW-DF2": 3.66, "RPBE": 3.86}, "layer 2": {"r²SCAN+rVV10": -0.45, "PBEsol": -0.47, "rev-vdW-DF2": -0.48, "RPBE": -0.4}, "layer 3": {"r²SCAN+rVV10": 0.1, "PBEsol": 0.09, "rev-vdW-DF2": 0.04, "RPBE": -0.15}}, "agreement_on_the_sign": {"layer 1": "all 4 methods agree", "layer 2": "all 4 methods agree", "layer 3": "the methods disagree"}, "first_layer's_change_of_the_surface_energy_J_per_m2": {"r²SCAN+rVV10": 5.3, "PBEsol": 5.01, "rev-vdW-DF2": 4.91, "RPBE": 4.94}, "first_layer's_binding_against_free_atoms_eV": {"r²SCAN+rVV10": 4.46, "PBEsol": 5.51, "rev-vdW-DF2": 5.07, "RPBE": 3.79}, "first_layer_buried_under_the_substrate's_top_layer_over_lying_on_it_eV": {"r²SCAN+rVV10": -0.95, "PBEsol": -1.05, "rev-vdW-DF2": -0.98, "RPBE": -0.93}, "free_atom's_unpaired_electrons": {"r²SCAN+rVV10": 6.0, "PBEsol": 6.0, "rev-vdW-DF2": 6.0, "RPBE": 6.0}, "bulk_metal_cohesive_energy_eV": {"r²SCAN+rVV10": 8.35, "PBEsol": 9.14, "rev-vdW-DF2": 8.73, "RPBE": 7.65}, "in_r²SCAN+rVV10": {"surface_cell_ang": [[2.883, 0.0], [0.0, 4.077]], "bulk_metal": "bcc, with a = 3.162 Å", "principal_strains_of_the_layers_percent": {"against fcc (110) at the same volume per atom": [2.4, 2.4]}, "clean_slab": {"work_function_eV": 4.12}, "with 1 layer": {"neighbours_beneath_from_the_first_layer_up": ["4 Ag at 2.75 Å and 1 Ag at 2.78 Å, and straight above Ag at a depth of 2.78 Å"], "bader_charges_from_the_first_layer_up_e": [0.39], "Hirshfeld_moments_from_the_first_layer_up_muB": [1.35], "top_layer's_d_band_centre_within_-10_to_8_eV_of_the_Fermi_level_eV": -0.16, "work_function_eV": 4.67, "atoms_ang": ["Ag 0.000 0.000 2.000", "Ag 1.441 2.038 3.441", "Ag 0.000 0.000 4.883", "Ag 1.441 2.038 6.329", "Ag 0.000 0.000 7.776", "Ag 1.441 2.038 9.218", "Ag 0.000 0.000 10.668", "Ag 1.441 2.038 12.108", "Ag 0.000 0.000 13.564", "Ag 1.441 2.038 14.977", "Ag 0.000 0.000 16.594", "W 1.441 2.038 17.757"]}, "with 2 layers": {"neighbours_beneath_from_the_first_layer_up": ["2 Ag at 2.93 Å and 3 Ag at 2.97 Å, and straight above Ag at a depth of 2.97 Å", "2 W at 2.55 Å and 1 Ag at 2.83 Å"], "bader_charges_from_the_first_layer_up_e": [0.21, 0.01], "Hirshfeld_moments_from_the_first_layer_up_muB": [0.0, 0.0], "top_layer's_d_band_centre_within_-10_to_8_eV_of_the_Fermi_level_eV": 0.37, "work_function_eV": 4.04, "atoms_ang": ["Ag 0.000 0.000 2.000", "Ag 1.441 2.038 3.441", "Ag 0.000 0.000 4.883", "Ag 1.442 2.038 6.326", "Ag 0.002 0.000 7.772", "Ag 1.445 2.038 9.209", "Ag 0.002 0.000 10.658", "Ag 1.445 2.038 12.099", "Ag 0.004 0.000 13.541", "Ag 1.438 2.038 15.000", "Ag -0.016 0.000 16.392", "W 1.386 2.038 17.969", "W 3.344 4.077 19.181"]}, "with 3 layers": {"neighbours_beneath_from_the_first_layer_up": ["2 Ag at 2.97 Å, 2 Ag at 2.98 Å and 1 Ag at 3.02 Å, and straight above Ag at a depth of 3.02 Å", "2 W at 2.62 Å, 1 Ag at 2.88 Å and 2 W at 2.99 Å", "1 W at 2.44 Å and 2 W at 2.58 Å"], "bader_charges_from_the_first_layer_up_e": [0.25, 0.08, -0.07], "Hirshfeld_moments_from_the_first_layer_up_muB": [0.0, 0.0, 0.0], "top_layer's_d_band_centre_within_-10_to_8_eV_of_the_Fermi_level_eV": 0.1, "work_function_eV": 4.4, "atoms_ang": ["Ag 0.000 0.000 2.000", "Ag 1.441 2.038 3.441", "Ag 0.000 0.000 4.883", "Ag 1.442 2.038 6.326", "Ag 0.001 0.000 7.774", "Ag 1.443 2.038 9.212", "Ag 0.002 0.000 10.661", "Ag 1.444 2.038 12.100", "Ag 0.003 0.000 13.545", "Ag 1.452 2.038 14.996", "Ag 0.015 0.000 16.406", "W 1.466 2.038 18.016", "W 3.265 4.077 19.261", "W 5.015 6.116 20.366"]}, "with the buried layer": {"top_atoms_ang": ["Ag 0.000 0.000 13.569", "Ag 1.441 2.038 14.996", "W 0.000 0.000 16.464", "Ag 1.441 2.038 17.802"]}}, "run_times": ["r²SCAN+rVV10 relaxation of a bulk metal in the DFT code, 2 runs (1 atoms): 8 to 9 s each on 8 vCPUs (AMD EPYC).", "r²SCAN+rVV10 relaxation of a clean slab (11 atoms): 136 s on 16 vCPUs (AMD EPYC).", "r²SCAN+rVV10 relaxation of whole layers, with the search for lower states, in the DFT code, 16 runs (12 to 14 atoms): 197 to 1,864 s each on 8 vCPUs (AMD EPYC, Intel Xeon).", "r²SCAN+rVV10 relaxation of whole layers from a shifted start, with no symmetry, in the DFT code, 4 runs (12 to 14 atoms): 76 to 288 s each on 8 vCPUs (AMD EPYC).", "PBEsol relaxation of a bulk metal in the DFT code, 2 runs (1 atoms): 8 s each on 8 vCPUs (AMD EPYC).", "PBEsol relaxation of a clean slab (11 atoms): 12 s on 16 vCPUs (AMD EPYC).", "PBEsol relaxation of whole layers, with the search for lower states, in the DFT code, 4 runs (12 to 14 atoms): 70 to 127 s each on 8 vCPUs (AMD EPYC).", "PBEsol relaxation of whole layers from a shifted start, with no symmetry, in the DFT code, 4 runs (12 to 14 atoms): 45 to 103 s each on 8 vCPUs (AMD EPYC).", "rev-vdW-DF2 relaxation of a bulk metal in the DFT code, 2 runs (1 atoms): 6 to 12 s each on 8 vCPUs (AMD EPYC).", "rev-vdW-DF2 relaxation of a clean slab (11 atoms): 14 s on 16 vCPUs (AMD EPYC).", "rev-vdW-DF2 relaxation of whole layers, with the search for lower states, in the DFT code, 4 runs (12 to 14 atoms): 94 to 127 s each on 8 vCPUs (AMD EPYC).", "rev-vdW-DF2 relaxation of whole layers from a shifted start, with no symmetry, in the DFT code, 4 runs (12 to 14 atoms): 60 to 232 s each on 8 vCPUs (AMD EPYC).", "RPBE relaxation of a bulk metal in the DFT code, 2 runs (1 atoms): 7 to 8 s each on 8 vCPUs (AMD EPYC).", "RPBE relaxation of a clean slab (11 atoms): 14 s on 16 vCPUs (AMD EPYC).", "RPBE relaxation of whole layers, with the search for lower states, in the DFT code, 4 runs (12 to 14 atoms): 97 to 134 s each on 8 vCPUs (AMD EPYC).", "RPBE relaxation of whole layers from a shifted start, with no symmetry, in the DFT code, 4 runs (12 to 14 atoms): 61 to 131 s each on 8 vCPUs (AMD EPYC).", "r²SCAN+rVV10 single point of a clean slab, with the search for lower states, in the DFT code (11 atoms): 84 s on 16 vCPUs (AMD EPYC).", "r²SCAN+rVV10 states of a free atom in the DFT code (1 atoms): 31 s on 8 vCPUs (AMD EPYC).", "PBEsol single point of a clean slab, with the search for lower states, in the DFT code (11 atoms): 49 s on 16 vCPUs (AMD EPYC).", "PBEsol states of a free atom in the DFT code (1 atoms): 13 s on 8 vCPUs (AMD EPYC).", "rev-vdW-DF2 single point of a clean slab, with the search for lower states, in the DFT code (11 atoms): 51 s on 16 vCPUs (AMD EPYC).", "rev-vdW-DF2 states of a free atom in the DFT code (1 atoms): 30 s on 8 vCPUs (AMD EPYC).", "RPBE single point of a clean slab, with the search for lower states, in the DFT code (11 atoms): 44 s on 16 vCPUs (AMD EPYC).", "RPBE states of a free atom in the DFT code (1 atoms): 13 s on 8 vCPUs (AMD EPYC)."]}